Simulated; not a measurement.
{"material": "Fm-3m LaP(100) on F-43m InSb(100)", "family": "junctions of semiconductors and insulators", "design": {"substrate": "InSb", "film": "LaP", "fit": 1}, "method": "One abrupt interface between two stoichiometric slabs in vacuum, at 0 K, with the film strained to the substrate. Indices are on the axes of each space group's standard setting. Each crystal was relaxed beforehand in r²SCAN+rVV10 in VASP. The learned potential PET-MAD ranked its faces and endings, and with D3 chose the arrangement, and but for magnetic metals and some other magnets set the film's thinning and inner displacements and each slab's far face, which DFT holds as they are. r²SCAN+rVV10 in our DFT code (PAW, 480 eV, dipole correction) relaxed up to 6 Å on each side of the interface, and the same atoms of each slab alone, for up to three pairs of endings. The values are those of the pair with the highest work of separation less the cost of its two cuts, which is the potential's less what the bare slabs gain in DFT. Band edges are those of the unstrained bulk crystals in HSE06, plus any spin–orbit shift from r²SCAN in VASP, lined up by the atoms' potentials in each slab's middle, and followed to the interface along any field there.", "check_against_measurements": {"summary": "The valence offsets were compared with published measurements on 103 pairs, whatever face was measured, and the conduction offsets on 40, many of them derived from measured gaps. They were 0.91 and 0.93 eV off (root mean square). Half of the valence offsets were within 0.38 eV, but 19 missed by over 1 eV, and the worst by 3.9 eV. Sorted afterwards, those with a face that is said to be made neutral by a partly filled plane, or with a warning of a field, did no better than predicting no change, and those with a gap of over 6 eV were about 1.2 eV off. The work and the dipole are unchecked. About a fifth of the library was added after this comparison: most of its magnets, ordered alloys and semimetals, every crystal of over 24 atoms, and those with Pr, Nd or a noble gas.", "properties": {"valence offset": {"bar": "missed, with a mean error in a change of 0.92 eV, against a bar of 0.35 and 1.76 for predicting no change", "least_change_taken_as_resolved": "0.95 eV"}, "conduction offset": {"bar": "missed, with a mean error in a change of 0.70 eV, against a bar of 0.35 and 1.42 for predicting no change", "least_change_taken_as_resolved": "0.95 eV"}}}, "known_limit": "Our DFT code often warns that a k-mesh, which is shifted off Γ, lacks the crystal's symmetry. For 107 bulk crystals with that warning, the HSE06 gaps were within 0.1 eV of VASP's. Its effect on the slabs is untested.", "warnings": ["Nothing tests how far the two crystals would react in time, or whether this interface could be grown. Other faces, endings or oxygen contents can give very different values."], "caution": "Some of these results are doubtful; see the notes after them.", "substrate": {"formula": "InSb", "space_group": "F-43m", "lattice_lengths_A": [6.528, 6.528, 6.528], "face": "(100)", "cells_in_the_ending": 2, "outer_planes_before_relaxing": "In, Sb₂ at 1.6 Å", "on_the_relaxed_bare_face": "each element's outermost atom lies at a depth of 0.0 Å for In and 0.1 Å for Sb", "hse06_gap_eV": 0.09, "r2scan_rvv10_gap_without_spin_orbit_coupling_eV": 0.09, "spin_orbit_coupling_included": true, "bare_ionisation_energy_eV": 4.43, "bare_electron_affinity_eV": 4.34}, "film": {"formula": "LaP", "space_group": "Fm-3m", "lattice_lengths_A": [6.05, 6.05, 6.05], "face": "(100)", "cells_in_the_ending": 1, "outer_planes_before_relaxing": "LaP, LaP at 3.0 Å", "on_the_relaxed_bare_face": "each element's outermost atom lies at a depth of 0.0 Å for P and 0.0 Å for La", "note": "The lattice lengths are the unstrained crystal's, and the bare levels the strained film's.", "hse06_gap_eV": 0.07, "r2scan_rvv10_gap_without_spin_orbit_coupling_eV": 0.05, "spin_orbit_coupling_included": true, "bare_ionisation_energy_eV": 3.69, "bare_electron_affinity_eV": 3.61}, "fit": "5 cells of LaP(100) on 4 of InSb(100), with [031] along [01-1], in 85.2 Å² and 136 atoms; the film is strained by −3.5% and −3.5% in the plane and +0.5% along its normal", "values": {"valence_offset_eV": -0.11, "conduction_offset_eV": -0.12, "work_of_separation_J_per_m2": 0.68, "shortest_distance_across_A": 2.64, "interface_dipole_eV": -0.85, "alignment": "a broken gap (type III), with the lower conduction edge in LaP and the higher valence edge in InSb"}, "standard_errors": {}, "definitions": {"valence_offset_eV": "The film's valence edge less the substrate's.", "conduction_offset_eV": "The film's conduction edge less the substrate's.", "work_of_separation_J_per_m2": "The energy to part the interface into two relaxed slabs, with the film still strained.", "shortest_distance_across_A": "The shortest distance between an atom of the substrate and one of the film.", "interface_dipole_eV": "How far joining raises the film's levels against the substrate's, from where a common vacuum level puts them."}, "search": ["the learned potential PET-MAD, with D3's dispersion, relaxed 32 placings of 2 pairs of endings, and has a work of separation of 0.76 J/m² for this one", "InSb(100) is made neutral by a partly filled outer plane, and ends, before relaxing and in 2 cells of its face, in In, Sb₂ at 1.6 Å", "LaP ends, before relaxing and in one cell of its face, in LaP, LaP at 3.0 Å"], "other_endings": ["in the same DFT with InSb ending in Sb, In₂ at 1.6 Å, which ranks 0.03 J/m² behind: valence offset −0.21 eV, conduction offset −0.23 eV, dipole −1.06 eV and work of separation 0.94 J/m², with a bare ionisation energy of 4.54 eV for InSb and P–Sb nearest across (its joined cell's furthest atom, of Sb, moved 1.69 Å; less sure, for a field in a slab, charge in r²SCAN's own bands, a rearranged joined cell and a rearranged bare slab)"], "bonding": "shortest distance across 2.64 Å (P–In, the film's atom first); contacts within 1.17 times their covalent radii and 0.7 Å of both atoms' shortest: P–In 2.3 per nm² at 2.64 Å, La–Sb 4.7 per nm² at 3.39–3.68 Å", "structure": {"cell_A": [[0.0, 9.231, 0.0], [-9.231, 0.0, 0.0], [0.0, 0.0, 57.6]], "symbols": "In Sb Sb In In Sb Sb In In Sb Sb In In Sb Sb In In Sb Sb In In Sb Sb In In Sb Sb In In Sb Sb In In Sb Sb In In Sb Sb In In Sb Sb In In Sb Sb In In Sb Sb In In Sb Sb In La P La P La P La P La P La P La P La P La P La P La P La P La P La P La P La P La P La P La P La P La P La P La P La P La P La P La P La P La P La P La P La P La P La P La P La P La P La P La P La P", "substrate_atoms": 56, "positions_from_the_learned_potential_A": [[-2.29, 6.9, 6.79], [-0.36, 2.31, 6.77], [-8.83, 6.92, 6.77], [-9.23, 9.23, 8.46], [-9.23, 4.61, 8.46], [-6.92, 4.6, 10.12], [-2.3, 4.63, 10.12], [-2.31, 6.92, 11.73], [-2.31, 2.31, 11.73], [-9.23, 2.31, 13.37], [-9.23, 6.92, 13.37], [-0.0, 0.0, 15.0], [0.0, 4.62, 15.0], [-6.92, 4.62, 16.63], [-2.31, 4.62, 16.63], [-6.92, 2.31, 18.26], [-2.31, 2.31, 18.26], [-0.0, 2.31, 19.89], [0.0, 6.92, 19.89], [-0.0, 0.0, 21.53], [0.0, 4.62, 21.53], [-6.95, 4.67, 23.14], [-2.3, 4.64, 23.15], [-6.94, 2.3, 24.66], [-6.93, 6.92, 24.9], [-9.19, 1.47, 26.27], [-0.03, 6.84, 26.58], [-0.19, 4.06, 27.17], [-6.9, 2.29, 6.79], [-4.98, 6.92, 6.77], [-4.21, 2.31, 6.77], [-4.61, 4.61, 8.46], [-4.61, 9.23, 8.46], [-2.3, 9.22, 10.12], [-6.92, 0.01, 10.12], [-6.92, 2.31, 11.73], [-6.92, 6.92, 11.73], [-4.62, 6.92, 13.37], [-4.62, 2.31, 13.37], [-4.62, 4.62, 15.0], [-4.62, 0.0, 15.0], [-2.31, 0.0, 16.63], [-6.92, 0.0, 16.63], [-2.31, 6.92, 18.26], [-6.92, 6.92, 18.26], [-4.62, 6.92, 19.89], [-4.62, 2.31, 19.89], [-4.62, 4.62, 21.53], [-4.62, 0.0, 21.53], [-2.32, 9.2, 23.14], [-6.9, 9.16, 23.14], [-2.31, 6.92, 24.85], [-2.32, 2.3, 24.75], [-4.6, 7.0, 26.57], [-4.68, 3.14, 26.27], [-4.42, 0.56, 27.18], [-4.15, 1.37, 50.78], [-6.92, 2.3, 50.83], [-6.92, 2.29, 47.81], [-4.15, 1.37, 47.84], [-4.15, 1.37, 44.81], [-6.92, 2.29, 44.81], [-6.92, 2.29, 41.77], [-4.15, 1.37, 41.77], [-4.15, 1.37, 38.73], [-6.92, 2.29, 38.73], [-6.92, 2.29, 35.69], [-4.15, 1.37, 35.69], [-4.14, 1.37, 32.67], [-6.92, 2.3, 32.59], [-6.92, 2.3, 29.53], [-4.09, 1.28, 29.68], [-0.46, 3.22, 50.78], [-3.22, 4.14, 50.83], [-3.23, 4.14, 47.81], [-0.46, 3.22, 47.84], [-0.46, 3.21, 44.81], [-3.23, 4.13, 44.81], [-3.23, 4.13, 41.77], [-0.46, 3.21, 41.77], [-0.46, 3.21, 38.73], [-3.23, 4.13, 38.73], [-3.23, 4.13, 35.69], [-0.46, 3.21, 35.69], [-0.47, 3.23, 32.66], [-3.23, 4.13, 32.58], [-3.31, 4.22, 29.49], [-0.51, 3.33, 29.67], [-2.3, 6.91, 50.78], [-5.07, 7.83, 50.83], [-5.07, 7.83, 47.81], [-2.31, 6.91, 47.84], [-2.31, 6.9, 44.81], [-5.08, 7.83, 44.81], [-5.08, 7.83, 41.77], [-2.31, 6.9, 41.77], [-2.31, 6.9, 38.73], [-5.08, 7.83, 38.73], [-5.08, 7.83, 35.69], [-2.31, 6.9, 35.69], [-2.3, 6.91, 32.7], [-5.08, 7.83, 32.75], [-5.08, 7.74, 29.82], [-2.3, 6.91, 29.79], [-7.84, 8.76, 50.78], [-1.38, 0.45, 50.83], [-1.38, 0.45, 47.81], [-7.85, 8.75, 47.84], [-7.85, 8.75, 44.81], [-1.38, 0.44, 44.81], [-1.38, 0.44, 41.77], [-7.85, 8.75, 41.77], [-7.85, 8.75, 38.73], [-1.38, 0.44, 38.73], [-1.38, 0.44, 35.69], [-7.85, 8.75, 35.69], [-7.84, 8.78, 32.71], [-1.38, 0.46, 32.58], [-1.29, 0.38, 29.48], [-7.76, 8.82, 29.77], [-5.99, 5.06, 50.78], [-8.76, 5.99, 50.83], [-8.77, 5.98, 47.81], [-6.0, 5.06, 47.84], [-6.0, 5.06, 44.81], [-8.77, 5.98, 44.81], [-8.77, 5.98, 41.77], [-6.0, 5.06, 41.77], [-6.0, 5.06, 38.73], [-8.77, 5.98, 38.73], [-8.77, 5.98, 35.69], [-6.0, 5.06, 35.69], [-6.0, 5.04, 32.71], [-8.77, 6.0, 32.75], [-8.75, 6.09, 29.81], [-6.07, 5.01, 29.77]], "relaxed_positions_A": [[-2.29, 6.9, 6.79], [-0.36, 2.31, 6.77], [-8.83, 6.92, 6.77], [-9.23, 9.23, 8.46], [-9.23, 4.61, 8.46], [-6.92, 4.6, 10.12], [-2.3, 4.63, 10.12], [-2.31, 6.92, 11.73], [-2.31, 2.31, 11.73], [-9.23, 2.31, 13.37], [-9.23, 6.92, 13.37], [0.0, 0.0, 15.0], [0.0, 4.62, 15.0], [-6.92, 4.62, 16.63], [-2.31, 4.62, 16.63], [-6.92, 2.31, 18.26], [-2.31, 2.31, 18.26], [0.0, 2.31, 19.89], [0.0, 6.92, 19.89], [0.0, 0.0, 21.53], [0.0, 4.62, 21.53], [-6.95, 4.69, 23.14], [-2.29, 4.65, 23.15], [-6.93, 2.31, 24.64], [-6.92, 6.92, 24.93], [-9.18, 1.51, 26.29], [-0.03, 6.93, 26.6], [-0.16, 4.1, 27.18], [-6.9, 2.29, 6.79], [-4.98, 6.92, 6.77], [-4.21, 2.31, 6.77], [-4.61, 4.61, 8.46], [-4.61, 9.23, 8.46], [-2.3, 9.22, 10.12], [-6.92, 0.01, 10.12], [-6.92, 2.31, 11.73], [-6.92, 6.92, 11.73], [-4.62, 6.92, 13.37], [-4.62, 2.31, 13.37], [-4.62, 4.62, 15.0], [-4.62, 0.0, 15.0], [-2.31, 0.0, 16.63], [-6.92, 0.0, 16.63], [-2.31, 6.92, 18.26], [-6.92, 6.92, 18.26], [-4.62, 6.92, 19.89], [-4.62, 2.31, 19.89], [-4.62, 4.62, 21.53], [-4.62, 0.0, 21.53], [-2.32, 9.19, 23.15], [-6.9, 9.16, 23.14], [-2.31, 6.92, 24.87], [-2.31, 2.31, 24.74], [-4.59, 6.91, 26.6], [-4.67, 3.09, 26.29], [-4.45, 0.5, 27.18], [-4.14, 1.38, 50.89], [-6.91, 2.31, 50.95], [-6.91, 2.3, 47.92], [-4.15, 1.38, 47.96], [-4.15, 1.38, 44.93], [-6.92, 2.3, 44.93], [-6.92, 2.3, 41.89], [-4.15, 1.38, 41.89], [-4.15, 1.38, 38.85], [-6.92, 2.3, 38.85], [-6.92, 2.3, 35.81], [-4.15, 1.38, 35.81], [-4.14, 1.37, 32.73], [-6.92, 2.3, 32.67], [-6.92, 2.3, 29.58], [-4.09, 1.26, 29.69], [-0.45, 3.23, 50.89], [-3.22, 4.15, 50.95], [-3.22, 4.15, 47.92], [-0.46, 3.23, 47.96], [-0.46, 3.22, 44.93], [-3.22, 4.15, 44.93], [-3.22, 4.15, 41.89], [-0.46, 3.22, 41.89], [-0.46, 3.22, 38.85], [-3.22, 4.15, 38.85], [-3.22, 4.15, 35.81], [-0.46, 3.22, 35.81], [-0.46, 3.23, 32.73], [-3.23, 4.12, 32.65], [-3.32, 4.21, 29.54], [-0.51, 3.34, 29.69], [-2.3, 6.92, 50.89], [-5.06, 7.84, 50.95], [-5.07, 7.84, 47.92], [-2.3, 6.92, 47.96], [-2.3, 6.92, 44.93], [-5.07, 7.84, 44.93], [-5.07, 7.84, 41.89], [-2.3, 6.92, 41.89], [-2.3, 6.92, 38.85], [-5.07, 7.84, 38.85], [-5.07, 7.84, 35.81], [-2.3, 6.92, 35.81], [-2.3, 6.92, 32.77], [-5.07, 7.83, 32.81], [-5.07, 7.74, 29.85], [-2.3, 6.92, 29.83], [-7.84, 8.77, 50.89], [-1.37, 0.46, 50.95], [-1.38, 0.46, 47.92], [-7.84, 8.77, 47.96], [-7.84, 8.76, 44.93], [-1.38, 0.45, 44.93], [-1.38, 0.45, 41.89], [-7.84, 8.76, 41.89], [-7.84, 8.76, 38.85], [-1.38, 0.45, 38.85], [-1.38, 0.45, 35.81], [-7.84, 8.76, 35.81], [-7.84, 8.79, 32.77], [-1.37, 0.47, 32.65], [-1.28, 0.39, 29.53], [-7.75, 8.82, 29.82], [-5.99, 5.08, 50.89], [-8.76, 6.0, 50.95], [-8.76, 6.0, 47.92], [-5.99, 5.07, 47.96], [-5.99, 5.07, 44.93], [-8.76, 5.99, 44.93], [-8.76, 5.99, 41.89], [-5.99, 5.07, 41.89], [-5.99, 5.07, 38.85], [-8.76, 5.99, 38.85], [-8.76, 5.99, 35.81], [-5.99, 5.07, 35.81], [-5.99, 5.04, 32.77], [-8.76, 6.0, 32.81], [-8.77, 6.09, 29.85], [-6.09, 5.02, 29.82]], "largest_force_eV_per_A": 0.032}, "notes_on_the_results": {"warnings": ["InSb's bare levels, and so the dipole, are those of its partly filled plane, and may be far from a real surface's. So may the line-up, where the crystals hardly bond.", "r²SCAN inverts InSb's bands, at least with spin–orbit coupling, so its shifts are those of its p and s levels at Γ, which were told apart once beforehand. Its edges are less sure for that.", "In the slab of LaP, the elements' potentials have shifted from the bulk's by amounts that differ by 0.28 eV, and their mean places its edges.", "r²SCAN all but closes LaP's gap, so its edges are less sure.", "The gap is broken only by edges that were corrected afterwards, with no charge allowed to follow.", "Alone, the slab of InSb has rearranged, moving an atom of In by 1.4 Å. Its bare levels are that slab's, and the work is measured against it."]}, "run_times": ["structure search with the learned potential PET-MAD and D3 (136 atoms): 174 s on 16 vCPUs (AMD EPYC).", "r²SCAN+rVV10 potentials and edges of a bulk crystal in our DFT code, 2 runs (2 atoms): 5 s each on 16 vCPUs (AMD EPYC).", "HSE06 band edges of a bulk crystal in our DFT code, 2 runs (2 atoms): 6 s each on 16 vCPUs (AMD EPYC).", "r²SCAN+rVV10 relaxation of a slab in our DFT code, 5 runs (56 to 136 atoms): 74 to 658 s each on 16 vCPUs (AMD EPYC, Intel Xeon).", "r²SCAN+rVV10 single point of a slab in our DFT code, 5 runs (56 to 136 atoms): 31 to 248 s each on 16 vCPUs (Intel Xeon)."]}